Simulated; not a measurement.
{"formula": "Ag3AsO4", "space_group": "C2/c", "property": "Seebeck coefficient against doping and temperature", "of": {"carriers": "holes"}, "method": {"name": "Boltzmann equation at a constant relaxation time, on r²SCAN's bands with spin–orbit coupling", "program": "The DFT code and BoltzTraP2 26.3.1", "known_error": "In our tests on 18 doped crystals with gaps under 1 eV in r²SCAN, it missed 76 measured coefficients by 24 μV/K in the median, and nine in ten by under 100. Our checks add no k-points between the lines that a note describes, so a value can occasionally be off by several times what they show, above all where many bands cross near an edge, as in a supercell."}, "notes": ["The undoped values hang on the gap, and the coefficient above all on the assumption that electrons and holes have the same relaxation time. At 300 K they hold only for a perfect crystal, since a real one's defects can outnumber so few carriers.", "Each mass is that of one parabolic band with as many holes and the same conductivity or Seebeck coefficient. Those are of the holes alone, and count the undoped crystal's own among them.", "The values without an axis are for grains of all orientations side by side. In so low a symmetry the axes are the conductivity's principal ones, which are found anew at each doping and temperature.", "While one sign of carrier conducts, the coefficient depends on how the relaxation time changes with energy, and not on its length. The second set of values has scattering in proportion to the density of states, which in doped crystals missed measurements by more, nearly always falling short, and sometimes had the wrong sign.", "Doping only moves the Fermi level in the static crystal's bands, which is crude at 10²¹ per cm³. Phonon drag and polarons are left out, and whether the crystal can be so doped or so heated isn't calculated.", "The remaining notes are on the crystal's structure and ground state.", "r²SCAN puts Cu's and Ag's filled d levels too high, so such a compound's gap is typically 0.8 to 1.5 eV too narrow, and can close."], "caution": "Some of these results are doubtful; see the notes after them.", "values": {"net_doping_per_cm3": [1e+18, 1e+19, 1e+20, 1e+21], "seebeck_coefficient_microvolt_per_K": {"300 K": [631, 442, 249, 88], "600 K": [-209, 156, 321, 140], "900 K": [-194, -167, 178, 175]}, "seebeck_coefficient_with_scattering_by_density_of_states_microvolt_per_K": {"300 K": [480, 383, 193, 44], "600 K": [-355, -358, 183, 90], "900 K": [-251, -264, -270, 89]}, "seebeck_coefficient_by_axis_microvolt_per_K": {"best conducting": {"300 K": [630, 442, 249, 87], "600 K": [-222, 132, 318, 137], "900 K": [-198, -174, 164, 172]}, "second": {"300 K": [638, 448, 256, 95], "600 K": [-197, 178, 327, 144], "900 K": [-188, -158, 193, 178]}, "third": {"300 K": [625, 433, 240, 80], "600 K": [-191, 184, 316, 137], "900 K": [-194, -164, 187, 175]}}, "conductivity_over_relaxation_time_1e18_per_ohm_m_s": {"300 K": [0.014, 0.13, 1.3, 11], "600 K": [0.21, 0.18, 1.0, 8.6], "900 K": [1.3, 1.1, 1.1, 6.8]}, "conductivity_over_relaxation_time_by_axis_1e18_per_ohm_m_s": {"best conducting": {"300 K": [0.019, 0.19, 1.9, 16], "600 K": [0.33, 0.26, 1.4, 12], "900 K": [2.0, 1.7, 1.5, 9.4]}, "second": {"300 K": [0.012, 0.12, 1.2, 11], "600 K": [0.19, 0.17, 0.99, 8.6], "900 K": [1.2, 1.0, 1.0, 6.8]}, "third": {"300 K": [0.0091, 0.09, 0.87, 6.5], "600 K": [0.12, 0.11, 0.64, 5.2], "900 K": [0.74, 0.65, 0.64, 4.1]}}, "undoped_seebeck_coefficient_microvolt_per_K": {"300 K": -388, "600 K": -239, "900 K": -196}, "undoped_seebeck_coefficient_with_scattering_by_density_of_states_microvolt_per_K": {"300 K": -639, "600 K": -346, "900 K": -249}, "undoped_seebeck_coefficient_by_axis_microvolt_per_K": {"best conducting": {"300 K": -418, "600 K": -249, "900 K": -200}, "second": {"300 K": -378, "600 K": -229, "900 K": -191}, "third": {"300 K": null, "600 K": -225, "900 K": -196}}, "undoped_conductivity_over_relaxation_time_1e18_per_ohm_m_s": {"300 K": 0.0025, "600 K": 0.23, "900 K": 1.3}, "undoped_conductivity_over_relaxation_time_by_axis_1e18_per_ohm_m_s": {"best conducting": {"300 K": 0.0039, "600 K": 0.36, "900 K": 2.0}, "second": {"300 K": 0.0022, "600 K": 0.21, "900 K": 1.2}, "third": {"300 K": null, "600 K": 0.13, "900 K": 0.75}}, "undoped_carriers_of_each_sign_per_cm3": {"300 K": 3.5e+16, "600 K": 3.5e+18, "900 K": 2.1e+19}, "fermi_level_below_the_valence_band_top_eV": {"300 K": [-0.13, -0.07, 0.0, 0.1], "600 K": [-0.25, -0.19, -0.08, 0.07], "900 K": [-0.3, -0.28, -0.17, 0.02]}, "conductivity_mass_in_electron_masses": {"300 K": [2.1, 2.1, 2.1, 2.6], "600 K": [2.7, 2.7, 2.8, 3.3], "900 K": [3.6, 3.6, 3.7, 4.2]}, "seebeck_mass_in_electron_masses": {"300 K": [3.1, 3.1, 3.1, 3.1], "600 K": [3.0, 3.0, 2.9, 2.8], "900 K": [2.8, 2.8, 2.8, 2.6]}, "highest_power_factor_over_relaxation_time_1e10_W_per_m_K2_s": {"300 K": 10, "600 K": 18, "900 K": 21}, "doping_at_that_power_factor_per_cm3": {"300 K": 4e+20, "600 K": 6e+20, "900 K": 1e+21}, "seebeck_coefficient_at_that_power_factor_microvolt_per_K": {"300 K": 148, "600 K": 178, "900 K": 175}, "gap_of_these_bands_eV": 0.36}, "structure": {"cell": {"a": 10.14, "b": 4.985, "c": 10.296, "beta": 115.47}, "sites": [["Ag", "4a", 0, 0, 0], ["Ag", "8f", 0.2348, 0.4473, 0.0924], ["As", "4e", 0, 0.5202, 0.25], ["O", "8f", 0.0897, 0.3252, 0.3973], ["O", "8f", 0.1214, 0.2841, 0.7195]], "relaxed_in": "r²SCAN", "starting_structure": "a guess, made by putting other elements into another crystal's structure, and relaxing or resizing it with learned potentials"}, "ground_state": {"method": "r²SCAN", "program": "dft", "energy_above_hull_meV_per_atom": 0, "magnetic_order": "none"}, "notes_on_the_results": {"notes": ["The undoped crystal's own electrons and holes change the coefficient by 10 μV/K or more up to 10¹⁹ per cm³ at 600 K and up to 10²⁰ at 900 K, and the second set's often at heavier doping and lower temperature too. Those values, of which some even have their sign reversed, hang on the gap, and on giving electrons and holes the same relaxation time. r²SCAN usually makes a gap too narrow. HSE06 gives these bands a gap of 1.28 eV.", "The bands have a gap of 0.36 eV, against a gap of 0.37 eV without spin–orbit coupling.", "Within 0.3 eV of their top, the valence bands have maxima at a point near k = (0, 0.6, 0) (2 valleys), at the zone-boundary point k = (1, 0, 0) (one valley, 0.26 eV lower) and at a point near k = (0.8, 0.44, −0.37) (2 valleys, 0.30 eV lower). Here k is in the reciprocal axes of the conventional cell. Valleys with a barrier of under 15 meV between them count as one. Where two bands cross, the interpolation can make the crossing look like a valley.", "The sums count the calculated bands' states within 1.2 eV of the band edges, with BoltzTraP2's limit on the Fermi function's argument (fd._FD_XMAX) set to 60. For the second set, our script finds the mean squared velocity at each energy in bins of 0.005 meV, on up to eight randomly shifted k-meshes.", "BoltzTraP2 interpolated the bands from 910 k-points that symmetry leaves distinct, and misses further points near the edges by about 1 meV. The crystal's lattice planes lie up to 9.3 Å apart, so each k-point near a band edge was put on a line of 12 across the zone, at right angles to those planes. As a check, the sums were repeated with lines of half as many, and with a Fourier series that is smoother from one line to the next, each time with other random shifts. That changes the given tables of Seebeck coefficients and conductivities by 5% or less, with a coefficient's size taken as at least 86 μV/K and at most 500. Any that it changes by over 5%, or doesn't give, is null, as is an axis's coefficient wherever its conductivity is. So is any mass or power factor that rests on one, or itself changes by over 10%, or whose best doping isn't settled.", "The highest power factor is sought among the dopings of 10¹⁷ to 10²¹ per cm³ that give the coefficient the carriers' own sign, and leave the Fermi level within 0.5 eV of the gap. At 900 K it is still rising at one of those limits."]}, "run_times": {"this_property": ["r²SCAN+SOC single point with band energies, 3 runs (16 atoms, 100 k-points): from 28 s (bands at 57 k-points) to 68 s (bands at 191 k-points) on 16 vCPUs (AMD EPYC), summing to 2.1 min.", "r²SCAN+SOC single point with band energies, 4 runs (16 atoms, 100 k-points): from 80 s (bands at 162 k-points) to 3.1 min (bands at 163 k-points) on 16 vCPUs (Intel Xeon), summing to 7.8 min.", "BoltzTraP2, band interpolation and Boltzmann transport, 3 runs (16 atoms, 7 bands): from 11 s (589 irreducible k-points) to 14 s (910 irreducible k-points) on 4 vCPUs (Intel Xeon), summing to 38 s.", "BoltzTraP2, band interpolation and search for valleys (16 atoms, 7 bands, 265 irreducible k-points): 2 s on 4 vCPUs (AMD EPYC).", "Together these used 2.7 vCPU-hours."]}}